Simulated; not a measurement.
{"property": "local vibrational modes of a defect", "host": "monoclinic HfO₂", "formula": "HfO2", "defect": "Si on a site of Hf paired with W on a site of Hf", "symbol": "Si_Hf–W_Hf", "charge": "+1", "space_group_of_the_host": "P2_1/c", "series": ["Local modes of Si on a site of Hf paired with another defect, in monoclinic HfO₂", "Local modes of Si_Hf–W_Hf in monoclinic HfO₂, by charge", "Local modes of Si_Hf–W_Hf(+1) across hosts"], "method": "Every value is calculated by DFT, and not measured, in the plane-wave PAW program VASP 6.6.1, and is in the meta-GGA r²SCAN unless it's under another method's name. The cell has 96 sites, on the lattice of r²SCAN in our DFT code, with one mean-value k-point, a cutoff of 500 eV and the PAW files Hf_sv_GW, O_GW_new, Si and W_sv_GW. Its charge has a uniform background, and its forces no correction for that. Each run began with a rough one in PBEsol, from neutral atoms, whose mismatch in charge can set off a BRMIX warning there. The form and spin that it starts from were the lowest at this charge in HSE06, in a search of many sites, shapes and spins in our DFT code, on an earlier build, in which this charge is stable for some Fermi levels. That leaves out states whose carrier spreads into the host's bands. Such a search misses a lower form in about 4% of cases. r²SCAN relaxed that start, and moved the light atom (Si#1) by ±0.02 Å along three axes. The other force constants began as the perfect supercell's in r²SCAN, with guessed springs for new bonds. Those that a local mode needs were then calculated, by further moves along it, until at least 95% of it lay along calculated moves. That analysis is by our own code. To compare methods, the screened hybrid HSE06 and the GGAs PBEsol and RPBE were each set to relax the defect in that cell, and to move it there along the highest of those modes, up to three (only the highest of a degenerate set), allowing for a small change in their shape. All keep that one lattice. Each method's own would change its values. There is no dispersion term, spin–orbit coupling, temperature or zero-point expansion of the lattice.", "lab_check": "For modes of heavier atoms, r²SCAN passed a check against 45 measured lines in semiconductors, with none in an oxide. It found no mode for one. Its harmonic values of the rest were 2.0% off on average and 9% at worst, and its changes between defects in one host were 8% off, with the right sign in 269 of the 270 that were over 3%. HSE06 was about 2% off, and PBEsol and RPBE 3 to 4% too low. Over both H and heavier atoms, 45 isotope shifts were 4.6% off. Most of the measured lines were read in abstracts, reviews and tables, and no mode in a gap of the host's bands was among them.", "known_error": "In 95 defects in oxides, nitrides and other crystals with wide gaps, a cell of about twice this size changed local modes by 0.5% on average and 2.6% at most, but for one that relaxed otherwise. A 2×2×2 k-mesh changed those of about 120 defects by 0.2% on average and 3% at most. Harder PAW files at 950 eV changed 115 defects' modes by 0.5% on average and 7% at most. Moving every atom changed three defects' by at most 0.2%. A mode near a band's edge can count as local in one cell and not in another, and one can be missed if it's weakly localised, above all in a gap, or if it lies mostly on a displaced neighbour. Under 1,000 cm⁻¹ HSE06's values, which come from its forces, are now and then rough. ", "definitions": "A local mode here lies outside the perfect crystal's phonon bands (over 1% above their top, or in a gap and 2.5% clear of them), and has at least 30% of its kinetic energy on the light atoms and their neighbours. The defect's other atoms may have modes of their own, which are given apart, and only where they were calculated and lie over 2% above the bands. The point group is that of the atoms within about 3 Å of the defect, to 0.05 Å. Modes that it makes degenerate are given as one, at their mean, since the cell's shape and its k-points can split them, and can lower the point group too. Wavenumbers are harmonic unless they're called anharmonic, and are for each element's commonest isotope. Whether a mode shows in infrared absorption or Raman scattering isn't calculated. A light atom's force constants and own wavenumbers are with every other atom held, along its three principal axes, and aren't lines of a spectrum. Its quartiles are those of the wavenumbers among which its kinetic energy along that axis is shared once all atoms move. Inside the host's bands these are rough, since they rest mostly on the perfect crystal's force constants, and are no sharp lines. A small v is a vacancy.", "structure_in_r²SCAN": {"shape": "One Si lies 0.56 Å from a 7-fold site of Hf, with 4 O at 1.64 to 1.71 Å. One W lies on a 7-fold site of Hf, with 7 O at 1.92 to 2.22 Å. Those two atoms are 3.83 Å apart.", "point_group": "C1", "atoms_Å": {"Si#1": "0.000 0.000 0.000", "O#2": "1.257 -1.005 0.315", "O#3": "0.591 1.359 -0.740", "O#4": "-1.048 -0.899 -0.972", "O#5": "-0.003 0.598 1.602", "W#6": "-2.750 2.645 -0.367"}, "largest_force_left_eV/Å": 0.006}, "electrons_in_r²SCAN": {"net_spin_μB": 1, "moments_in_the_atoms'_spheres_μB": {"W#6": 0.79}, "least_gap_within_one_spin_at_the_k_point_eV": 1.04, "energies_of_other_net_spins_above_it_unrelaxed_eV": {"3 μB": 3.72}}, "top_of_the_host's_phonon_bands_in_r²SCAN": "820 cm⁻¹, from the force constants of a perfect cell of 144 sites. Those lack the long-range field of the longest longitudinal optical waves, which may lie higher, or in a gap. Without that field a gap among the optical bands can also close, and a mode in it then isn't listed.", "local_modes": [{"r²SCAN_wavenumber_cm⁻¹": 949, "degeneracy": 1, "lies": "16% above the host's phonon bands", "motion": "It mainly stretches O#2–Si#1.", "shares_of_its_kinetic_energy": {"O#2": 0.73, "Si#1": 0.19, "O#5": 0.04}, "moves_for_a_longest_of_1": {"Si#1": "-0.28 0.23 -0.13", "O#2": "0.74 -0.67 0.04", "O#5": "-0.06 0.13 0.19"}, "changes_of_bonds_with_those_moves": {"Si#1–O#2": 1.37, "Si#1–O#3": -0.12, "Si#1–O#5": 0.26}, "isotopes_in_r²SCAN": [{"change": "³⁰Si in place of ²⁸Si at Si#1", "wavenumber_cm⁻¹": 943, "shift_cm⁻¹": -5.7}, {"change": "¹⁸O in place of ¹⁶O at O#2", "wavenumber_cm⁻¹": 910, "shift_cm⁻¹": -38.3}], "by_method_cm⁻¹": {"r²SCAN": 949, "HSE06": 948, "PBEsol": 919, "RPBE": 934}, "methods'_range_as_%_of_their_mean": 3.2}, {"r²SCAN_wavenumber_cm⁻¹": 871, "degeneracy": 1, "lies": "6% above the host's phonon bands", "motion": "It mainly stretches O#3–Si#1.", "shares_of_its_kinetic_energy": {"O#3": 0.59, "Si#1": 0.24, "O#5": 0.05}, "moves_for_a_longest_of_1": {"Si#1": "-0.15 -0.45 0.11", "O#2": "0.05 -0.05 -0.02", "O#3": "0.29 0.78 -0.55", "O#4": "0.04 0.06 0.02", "O#5": "-0.07 0.14 0.25"}, "changes_of_bonds_with_those_moves": {"Si#1–O#2": -0.12, "Si#1–O#3": 1.46, "Si#1–O#4": -0.34, "Si#1–O#5": 0.34}, "isotopes_in_r²SCAN": [{"change": "³⁰Si in place of ²⁸Si at Si#1", "wavenumber_cm⁻¹": 864, "shift_cm⁻¹": -6.9}, {"change": "¹⁸O in place of ¹⁶O at O#3", "wavenumber_cm⁻¹": 844, "shift_cm⁻¹": -27.1}], "by_method_cm⁻¹": {"r²SCAN": 871, "HSE06": 878, "PBEsol": 840, "RPBE": 848}, "methods'_range_as_%_of_their_mean": 4.4}], "light_atoms_in_r²SCAN": [{"atom": "Si#1", "neighbours_Å": {"O#2": 1.64, "O#3": 1.657, "O#4": 1.689, "O#5": 1.71}, "principal_axes": [{"axis": "0.60 -0.53 0.60", "force_constant_eV/Å²": 41.2, "own_wavenumber_cm⁻¹": 633, "quartiles_cm⁻¹": [370, 560, 780]}, {"axis": "0.41 0.85 0.34", "force_constant_eV/Å²": 37.8, "own_wavenumber_cm⁻¹": 606, "quartiles_cm⁻¹": [340, 540, 780]}, {"axis": "0.69 -0.04 -0.72", "force_constant_eV/Å²": 27.2, "own_wavenumber_cm⁻¹": 514, "quartiles_cm⁻¹": [280, 420, 640]}]}], "bonds_by_method_Å": {"mean from Si#1 to O#2, O#3 and O#4": {"r²SCAN": 1.662, "HSE06": 1.658, "PBEsol": 1.676, "RPBE": 1.675}}, "host_crystal": {"primitive_cell_Å": ["5.1136 0.0000 -0.0068", "0.0000 5.1816 0.0000", "-0.8647 0.0000 5.2237"], "supercell_matrices": {"96 sites": [[0, 0, -2], [2, 0, 1], [-1, -2, 0]]}}, "run_times": ["r²SCAN relaxation, force constants and local modes, in VASP, in the small cell (96 atoms): 3,617 s on 32 vCPUs (AMD EPYC).", "HSE06 relaxation and displacements, in VASP, in the small cell (96 atoms): 21,444 s on 32 vCPUs (Intel Xeon).", "PBEsol relaxation and displacements, in VASP, in the small cell (96 atoms): 2,091 s on 32 vCPUs (AMD EPYC).", "RPBE relaxation and displacements, in VASP, in the small cell (96 atoms): 1,427 s on 32 vCPUs (AMD EPYC).", "r²SCAN single point at another spin, in VASP, in the small cell (96 atoms): 185 s on 32 vCPUs (AMD EPYC)."]}